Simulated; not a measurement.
{"series": "Adsorption of oxidants on fluorinated wurtzite ZnO(10-10), with 11.9 F per nm²", "what_changes": "the oxidant", "about": "These values are gathered from the members' own records, and the series may have further members that aren't given here. A pair of members is compared in the methods that have both. The methods disagree on it if two put it in opposite orders, each by more than any stated margin, and it's otherwise too close to tell if one is within that margin. Signs are counted likewise. A percentage is null where the mean size is within the margin. Agreement between methods doesn't show that they're right.", "quantities": [{"quantity": "adsorption energy, in eV", "methods_and_checks": ["Plane-wave PAW DFT, with one adsorbate in a periodic slab's cell. A learned potential proposed the poses, r²SCAN+rVV10 relaxed the best, and the other functionals took its lowest structure, which they relaxed again on metals and left as it was elsewhere, so another form may be lower in them. Each value is for the lowest structure found in which the adsorbate stays whole, counted from the clean slab and the free adsorbate, and is negative for binding. A member that reacted in every start, or in effect in its lowest structure, is missing. Reactions weren't searched for and no barrier was calculated, so a member with no remark on a lower product may be only metastable too. Members can also differ in their cell, as each one's coverage shows, and unlike surfaces in their slab's thickness and in how fully they're ended."], "members": [{"member": "H2O", "note": "0.7 per nm²; O bonded to the surface's Zn at 2.03 Å, hydrogen-bonded; counted from a metastable form of the clean slab; its class is unchecked against measurements", "r²SCAN+rVV10": -0.88, "rev-vdW-DF2": -0.7, "RPBE-D3": -0.66, "HSE06-D3": -0.73, "ωB97M-V": -0.75}, {"member": "H2O2", "note": "0.7 per nm²; O bonded to the surface's Zn at 2.15 Å, hydrogen-bonded; counted from a metastable form of the clean slab; its class is unchecked against measurements", "r²SCAN+rVV10": -1.18, "rev-vdW-DF2": -0.89, "RPBE-D3": -0.79, "HSE06-D3": -0.87, "ωB97M-V": -1.02}, {"member": "O2", "note": "0.7 per nm²; no bond to the surface; counted from a metastable form of the clean slab; its class is unchecked against measurements", "r²SCAN+rVV10": -0.19, "rev-vdW-DF2": -0.12, "RPBE-D3": -0.11, "HSE06-D3": -0.12, "ωB97M-V": -0.16}, {"member": "O3", "note": "0.7 per nm²; O partly bonded to the surface's Zn at 2.41 Å; counted from a metastable form of the clean slab; its class is unchecked against measurements", "r²SCAN+rVV10": -0.62, "rev-vdW-DF2": -0.38, "RPBE-D3": -0.22, "HSE06-D3": -0.18, "ωB97M-V": -0.31}, {"member": "N2O", "note": "0.7 per nm²; no bond to the surface; counted from a metastable form of the clean slab; its class is unchecked against measurements", "r²SCAN+rVV10": -0.37, "rev-vdW-DF2": -0.21, "RPBE-D3": -0.19, "HSE06-D3": -0.27, "ωB97M-V": -0.38}, {"member": "CO2", "note": "0.7 per nm²; no bond to the surface; counted from a metastable form of the clean slab; its class is unchecked against measurements", "r²SCAN+rVV10": -0.39, "rev-vdW-DF2": -0.21, "RPBE-D3": -0.19, "HSE06-D3": -0.27, "ωB97M-V": -0.36}], "agreement": {"margin": 0.05, "all methods": {"on_each_member's_sign": {"agree": 6, "disagree": 0}, "on_each_pair's_order": {"agree": 12, "disagree": 2, "too_close_to_tell": 1}}, "rev-vdW-DF2 against r²SCAN+rVV10": {"on_each_member's_sign": {"agree": 6, "disagree": 0}, "on_each_pair's_order": {"agree": 14, "disagree": 0, "too_close_to_tell": 1}, "mean_difference": 0.187, "mean_absolute_difference_as_percent_of_the_mean_size": 30.9, "mean_absolute_difference_in_changes_between_members_as_percent_of_their_mean_size": 20.0}, "RPBE-D3 against r²SCAN+rVV10": {"on_each_member's_sign": {"agree": 6, "disagree": 0}, "on_each_pair's_order": {"agree": 12, "disagree": 0, "too_close_to_tell": 3}, "mean_difference": 0.245, "mean_absolute_difference_as_percent_of_the_mean_size": 40.5, "mean_absolute_difference_in_changes_between_members_as_percent_of_their_mean_size": 33.5}, "HSE06-D3 against r²SCAN+rVV10": {"on_each_member's_sign": {"agree": 6, "disagree": 0}, "on_each_pair's_order": {"agree": 12, "disagree": 2, "too_close_to_tell": 1}, "mean_difference": 0.198, "mean_absolute_difference_as_percent_of_the_mean_size": 32.8, "mean_absolute_difference_in_changes_between_members_as_percent_of_their_mean_size": 37.4}, "ωB97M-V against r²SCAN+rVV10": {"on_each_member's_sign": {"agree": 6, "disagree": 0}, "on_each_pair's_order": {"agree": 12, "disagree": 1, "too_close_to_tell": 2}, "mean_difference": 0.108, "mean_absolute_difference_as_percent_of_the_mean_size": 18.5, "mean_absolute_difference_in_changes_between_members_as_percent_of_their_mean_size": 31.1}}}]}